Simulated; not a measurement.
{"series": "Pairs of Al on a site of Si with a defect on a site of C in 3C-SiC, at the charge +1", "what_changes": "the partner", "about": "These values are gathered from the members' own records, and the series may have further members that aren't given here. A pair of members is compared in the methods that have both. The methods disagree on it if two put it in opposite orders, each by more than any stated margin, and it's otherwise too close to tell if one is within that margin. Signs are counted likewise. A percentage is null where the mean size is within the margin. Agreement between methods doesn't show that they're right.", "quantities": [{"quantity": "the relaxation volume with the Fermi level tied to the conduction band's edge, in Å³", "methods_and_checks": ["Plane-wave PAW DFT, from supercells' stresses, with each method on its own lattice. Against measurements, and as a share of their mean size, HSE06 missed the volumes of 12 dopants in Si, Ge, GaAs and diamond by 20% on average, the pressure shifts of 16 levels in Si, Ge, GaAs and InP by 19%, and the traceless dipoles of 6 defects in Si and diamond by 26%, with every clear sign right. Most of those levels' shifts are largely the band's own. No other host was checked, and so no oxide or nitride."], "members": [{"member": "O on a site of C", "HSE06": 0.6, "DD-r²SCAN": 0.6, "r²SCAN": 0.7}, {"member": "a vacancy of C", "HSE06": 1.1, "DD-r²SCAN": 1.4, "r²SCAN": 1.3}], "agreement": {"margin": 0.7, "all methods": {"on_each_member's_sign": {"agree": 1, "disagree": 0, "too_close_to_tell": 1}, "on_each_pair's_order": {"agree": 0, "disagree": 0, "too_close_to_tell": 1}}, "DD-r²SCAN against HSE06": {"on_each_member's_sign": {"agree": 1, "disagree": 0, "too_close_to_tell": 1}, "on_each_pair's_order": {"agree": 0, "disagree": 0, "too_close_to_tell": 1}, "mean_difference": 0.15, "mean_absolute_difference_as_percent_of_the_mean_size": 17.6, "mean_absolute_difference_in_changes_between_members_as_percent_of_their_mean_size": null}, "r²SCAN against HSE06": {"on_each_member's_sign": {"agree": 1, "disagree": 0, "too_close_to_tell": 1}, "on_each_pair's_order": {"agree": 0, "disagree": 0, "too_close_to_tell": 1}, "mean_difference": 0.15, "mean_absolute_difference_as_percent_of_the_mean_size": 17.6, "mean_absolute_difference_in_changes_between_members_as_percent_of_their_mean_size": null}}}]}